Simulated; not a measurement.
{"material": "C2/c NdB₃O₆(10-1) on Pmc2₁ InGaN₂(100) [wurtzite (11-20)]", "family": "junctions of semiconductors and insulators", "design": {"substrate": "InGaN2", "film": "NdB3O6", "fit": 1}, "method": "One abrupt interface between two stoichiometric slabs in vacuum, at 0 K, with the film strained to the substrate. Indices are on the axes of each space group's standard setting. Each crystal was relaxed beforehand in r²SCAN+rVV10 in VASP. The learned potential PET-MAD ranked its faces and endings, and with D3 chose the arrangement, and but for magnetic metals and some other magnets set the film's thinning and inner displacements and each slab's far face, which DFT holds as they are. r²SCAN+rVV10 in our DFT code (PAW, 480 eV, dipole correction) relaxed up to 6 Å on each side of the interface, and the same atoms of each slab alone, for up to three pairs of endings. The values are those of the pair with the highest work of separation less the cost of its two cuts, which is the potential's less what the bare slabs gain in DFT. Band edges are those of the unstrained bulk crystals in HSE06, plus any spin–orbit shift from r²SCAN in VASP, lined up by the atoms' potentials in each slab's middle, and followed to the interface along any field there.", "check_against_measurements": {"summary": "The valence offsets were compared with published measurements on 103 pairs, whatever face was measured, and the conduction offsets on 40, many of them derived from measured gaps. They were 0.91 and 0.93 eV off (root mean square). Half of the valence offsets were within 0.38 eV, but 19 missed by over 1 eV, and the worst by 3.9 eV. Sorted afterwards, those with a face that is said to be made neutral by a partly filled plane, or with a warning of a field, did no better than predicting no change, and those with a gap of over 6 eV were about 1.2 eV off. The work and the dipole are unchecked. About a fifth of the library was added after this comparison: most of its magnets, ordered alloys and semimetals, every crystal of over 24 atoms, and those with Pr, Nd or a noble gas.", "properties": {"valence offset": {"bar": "missed, with a mean error in a change of 0.92 eV, against a bar of 0.35 and 1.76 for predicting no change", "least_change_taken_as_resolved": "0.95 eV"}, "conduction offset": {"bar": "missed, with a mean error in a change of 0.70 eV, against a bar of 0.35 and 1.42 for predicting no change", "least_change_taken_as_resolved": "0.95 eV"}}}, "warnings": ["Under this face, InGaN₂'s ordered cell has planes with unlike shares of In and Ga, where a random alloy's are alike. So its bare levels and the values belong to this ordering and ending, and needn't be the alloy's.", "The 4f electrons of Nd are held in the core, as for a trivalent atom, by pslibrary's PAW files with an added f projector that was set by agreement with VASP.", "InGaN₂ is a small ordered cell, which stands for a crystal whose mixed atoms are usually disordered. Its gap and band edges may differ from a random one's by a few tenths of an eV.", "In real NdB₃O₆, 4f levels can lie inside this gap, which may then be narrower by half an eV or more, and neither code has them.", "Nothing tests how far the two crystals would react in time, or whether this interface could be grown. Other faces, endings or oxygen contents can give very different values."], "caution": "Some of these results are doubtful; see the notes after them.", "substrate": {"formula": "InGaN2", "space_group": "Pmc2_1", "lattice_lengths_A": [3.341, 5.848, 5.45], "face": "(100)", "cells_in_the_ending": 1, "outer_planes_before_relaxing": "Ga₂N₂, In₂N₂ at 1.7 Å", "on_the_relaxed_bare_face": "each element's outermost atom lies at a depth of 0.0 Å for N, 0.3 Å for Ga and 1.6 Å for In", "hse06_gap_eV": 1.59, "r2scan_rvv10_gap_without_spin_orbit_coupling_eV": 0.82, "spin_orbit_coupling_included": true, "bare_ionisation_energy_eV": 6.71, "bare_electron_affinity_eV": 5.12}, "film": {"formula": "NdB3O6", "space_group": "C2/c", "lattice_lengths_A": [9.736, 8.083, 6.314], "face": "(10-1)", "cells_in_the_ending": 1, "outer_planes_before_relaxing": "B₂O₄, O₂ at 0.6 Å, Nd₂B₂ at 0.9 Å, O₂ at 1.2 Å", "on_the_relaxed_bare_face": "each element's outermost atom lies at a depth of 0.0 Å for O, 0.1 Å for B and 0.9 Å for Nd", "note": "The lattice lengths are the unstrained crystal's, and the bare levels the strained film's.", "hse06_gap_eV": 7.45, "r2scan_rvv10_gap_without_spin_orbit_coupling_eV": 6.28, "spin_orbit_coupling_included": true, "bare_ionisation_energy_eV": 7.79, "bare_electron_affinity_eV": 0.34}, "fit": "1 cell of NdB₃O₆(10-1) on 2 of InGaN₂(100), with [010] along [01-1], in 63.7 Å² and 232 atoms; the film is strained by +3.8% and −3.6% in the plane and +0.5% along its normal", "values": {"valence_offset_eV": -1.75, "conduction_offset_eV": 4.11, "work_of_separation_J_per_m2": 1.06, "shortest_distance_across_A": 1.57, "interface_dipole_eV": -0.67, "alignment": "straddling (type I), with the lower conduction edge in InGaN₂ and the higher valence edge in InGaN₂"}, "standard_errors": {"work_of_separation_J_per_m2": 0.01, "valence_offset_eV": 0.33, "conduction_offset_eV": 0.33, "interface_dipole_eV": 0.26, "shortest_distance_across_A": 0.02}, "definitions": {"valence_offset_eV": "The film's valence edge less the substrate's.", "conduction_offset_eV": "The film's conduction edge less the substrate's.", "work_of_separation_J_per_m2": "The energy to part the interface into two relaxed slabs, with the film still strained.", "shortest_distance_across_A": "The shortest distance between an atom of the substrate and one of the film.", "interface_dipole_eV": "How far joining raises the film's levels against the substrate's, from where a common vacuum level puts them.", "standard_errors": "Rough allowances for tied endings, a field in a slab, charge in r²SCAN's bands or a semimetal's gap on the k-mesh. They aren't statistical, and leave out the method's own error."}, "search": ["the learned potential PET-MAD, with D3's dispersion, relaxed 32 placings of 2 pairs of endings, and has a work of separation of 0.98 J/m² for this one", "InGaN₂ ends, before relaxing and in one cell of its face, in Ga₂N₂, In₂N₂ at 1.7 Å", "NdB₃O₆ ends, before relaxing and in one cell of its face, in B₂O₄, O₂ at 0.6 Å, Nd₂B₂ at 0.9 Å, O₂ at 1.2 Å", "InGaN₂'s indices are on its ordered cell's axes, and its (100) is the (11-20) face of its parent wurtzite", "the potential has no spin, and was given La in place of Nd"], "other_endings": ["in the same DFT with InGaN₂ ending in In₂N₂, Ga₂N₂ at 1.7 Å, which ranks 0.02 J/m² behind: valence offset −2.40 eV, conduction offset +3.46 eV, dipole −0.14 eV and work of separation 1.03 J/m², with a bare ionisation energy of 5.53 eV for InGaN₂ and B–N nearest across (its joined cell's furthest atom, of O, moved 0.98 Å; less sure, for a slab that may have changed form)", "another pair of endings ties with the first, in this ranking or in the potential's alone, so its values could have come first"], "bonding": "shortest distance across 1.57 Å (B–N, the film's atom first); contacts within 1.17 times their covalent radii and 0.7 Å of both atoms' shortest: B–N 1.6 per nm² at 1.57 Å, O–Ga 4.7 per nm² at 1.96–2.02 Å, Nd–N 1.6 per nm² at 2.48 Å", "structure": {"cell_A": [[5.45, 5.848, 0.0], [-5.45, 5.848, 0.0], [0.0, 0.0, 56.0]], "symbols": "In In N N Ga Ga N N In In N N Ga Ga N N In In N N Ga Ga N N In In N N Ga Ga N N In In N N Ga Ga N N In In N N Ga Ga N N In In N N Ga Ga N N In In N N Ga Ga N N In In N N Ga Ga N N In In N N Ga Ga N N In In N N Ga Ga N N In In N N Ga Ga N N In In N N Ga Ga N N In In N N Ga Ga N N O O O O B B O O Nd Nd B B O O B B O O O O O O O O B B O O Nd Nd B B O O B B O O O O O O O O B B O O Nd Nd B B O O B B O O O O O O O O B B O O Nd Nd B B O O B B O O O O O O O O B B O O Nd Nd B B O O B B O O O O O O O O B B O O Nd Nd B B O O B B O O O O", "substrate_atoms": 112, "positions_from_the_learned_potential_A": [[0.11, 4.96, 7.41], [-2.61, 6.74, 7.41], [2.16, 4.76, 7.3], [-0.56, 6.93, 7.3], [2.73, 3.87, 8.92], [0.0, 1.98, 8.92], [-0.78, 9.6, 8.91], [1.95, 2.1, 8.91], [0.0, 4.83, 10.62], [-2.72, 6.86, 10.62], [2.18, 4.77, 10.62], [-0.55, 6.93, 10.62], [2.73, 3.86, 12.28], [0.01, 1.99, 12.28], [-0.77, 9.61, 12.28], [-3.5, 7.93, 12.28], [0.0, 4.84, 13.95], [-2.72, 6.86, 13.95], [2.17, 4.77, 13.95], [-0.55, 6.93, 13.95], [2.73, 3.86, 15.62], [0.01, 1.99, 15.62], [-0.77, 9.61, 15.62], [-3.5, 7.93, 15.62], [0.0, 4.84, 17.29], [-2.72, 6.86, 17.29], [2.17, 4.77, 17.29], [-0.55, 6.93, 17.29], [2.73, 3.86, 18.96], [0.01, 1.99, 18.96], [-0.77, 9.61, 18.96], [-3.5, 7.93, 18.96], [0.0, 4.84, 20.63], [-2.72, 6.86, 20.63], [2.17, 4.77, 20.63], [-0.55, 6.93, 20.63], [2.73, 3.86, 22.3], [0.01, 1.99, 22.3], [-0.77, 9.61, 22.3], [-3.5, 7.93, 22.3], [0.0, 4.84, 23.98], [-2.72, 6.86, 23.98], [2.17, 4.77, 23.98], [-0.55, 6.93, 23.98], [2.75, 3.85, 25.6], [0.01, 1.97, 25.64], [-0.76, 9.65, 25.68], [-3.5, 7.92, 25.66], [0.05, 4.89, 27.23], [-2.77, 6.79, 27.37], [2.22, 4.8, 27.28], [-0.6, 6.91, 27.17], [2.86, 3.59, 28.63], [0.06, 2.27, 28.81], [-0.78, 9.43, 29.1], [1.9, 2.09, 28.96], [0.11, 10.81, 7.41], [2.84, 6.74, 7.41], [-3.28, 4.76, 7.3], [-0.56, 1.09, 7.3], [-2.72, 3.87, 8.92], [0.0, 7.83, 8.92], [-0.78, 3.75, 8.91], [1.95, 7.94, 8.91], [0.0, 10.68, 10.62], [2.73, 6.86, 10.62], [-3.27, 4.77, 10.62], [-0.55, 1.08, 10.62], [-2.72, 3.86, 12.28], [0.01, 7.84, 12.28], [-0.77, 3.76, 12.28], [1.95, 7.93, 12.28], [0.0, 10.69, 13.95], [2.73, 6.86, 13.95], [-3.28, 4.77, 13.95], [-0.55, 1.08, 13.95], [-2.72, 3.86, 15.62], [0.01, 7.84, 15.62], [-0.77, 3.76, 15.62], [1.95, 7.93, 15.62], [0.0, 10.69, 17.29], [2.73, 6.86, 17.29], [-3.28, 4.77, 17.29], [-0.55, 1.08, 17.29], [-2.72, 3.86, 18.96], [0.01, 7.84, 18.96], [-0.77, 3.76, 18.96], [1.95, 7.93, 18.96], [0.0, 10.69, 20.63], [2.73, 6.86, 20.63], [-3.28, 4.77, 20.63], [-0.55, 1.08, 20.63], [-2.72, 3.86, 22.3], [0.01, 7.84, 22.3], [-0.77, 3.76, 22.3], [1.95, 7.93, 22.3], [0.0, 10.69, 23.98], [2.73, 6.86, 23.98], [-3.28, 4.77, 23.98], [-0.55, 1.08, 23.98], [-2.73, 3.85, 25.62], [0.01, 7.86, 25.6], [-0.78, 3.75, 25.64], [1.96, 7.91, 25.67], [-0.04, 10.68, 27.46], [2.74, 6.89, 27.42], [-3.35, 4.75, 27.28], [-0.56, 1.1, 27.36], [-2.76, 3.76, 28.83], [0.06, 7.67, 28.8], [-0.84, 3.96, 28.89], [1.93, 7.9, 29.12], [-0.35, 9.41, 48.65], [0.64, 4.83, 48.59], [0.77, 7.26, 48.59], [2.76, 3.72, 48.7], [0.8, 8.62, 48.51], [1.42, 3.64, 48.58], [0.71, 2.48, 48.44], [1.91, 9.39, 48.34], [-4.73, 5.91, 47.77], [-1.35, 3.61, 47.71], [-1.57, 9.35, 47.87], [0.81, 6.08, 47.8], [4.0, 6.98, 47.51], [-2.44, 6.08, 47.8], [-1.49, 6.82, 47.22], [3.3, 5.91, 47.13], [-1.57, 8.18, 46.96], [1.95, 5.91, 46.9], [-0.35, 6.1, 46.81], [4.0, 4.71, 46.9], [-0.21, 3.27, 45.5], [0.93, 10.66, 45.36], [1.16, 1.29, 45.41], [-2.43, 3.7, 45.42], [1.01, 2.65, 45.18], [1.67, 9.46, 45.22], [1.03, 8.34, 44.97], [1.93, 3.47, 44.7], [0.98, 5.92, 44.58], [-1.21, 9.34, 44.6], [-1.31, 3.43, 44.54], [-4.32, 6.02, 44.47], [-1.23, 6.95, 44.14], [3.32, 5.96, 44.37], [4.25, 6.76, 43.86], [-1.86, 5.84, 43.8], [-1.37, 2.28, 43.64], [-3.21, 5.76, 43.58], [0.03, 0.31, 43.51], [-1.11, 4.65, 43.66], [-0.05, 8.99, 42.33], [1.09, 4.66, 42.18], [1.35, 7.02, 42.2], [3.19, 3.55, 42.26], [1.19, 8.4, 42.01], [1.85, 3.45, 42.04], [1.23, 2.33, 41.7], [2.1, 9.25, 41.55], [-4.29, 5.78, 41.32], [-1.02, 3.36, 41.36], [-1.15, 9.12, 41.38], [1.29, 5.86, 41.3], [4.36, 6.81, 40.98], [-1.96, 5.74, 41.13], [-1.05, 6.58, 40.66], [3.74, 5.68, 40.63], [-1.21, 7.96, 40.47], [2.39, 5.58, 40.41], [0.18, 5.99, 40.35], [-0.95, 10.33, 40.5], [0.11, 2.97, 39.16], [1.25, 10.33, 39.01], [-3.94, 6.85, 39.04], [-2.1, 3.38, 39.1], [1.34, 2.38, 38.84], [2.0, 9.13, 38.88], [1.39, 8.01, 38.53], [2.25, 3.23, 38.38], [1.32, 5.61, 38.15], [-0.86, 9.03, 38.19], [-1.0, 3.1, 38.21], [-4.0, 5.69, 38.13], [-0.93, 6.64, 37.82], [3.65, 5.57, 37.96], [4.56, 6.41, 37.5], [-1.55, 5.51, 37.47], [-1.05, 1.94, 37.3], [-2.9, 5.42, 37.25], [-5.11, 5.82, 37.18], [-0.79, 4.31, 37.33], [0.36, 8.83, 35.86], [1.46, 4.44, 35.64], [1.63, 6.79, 35.75], [-1.87, 9.21, 35.8], [1.56, 8.17, 35.54], [2.23, 3.25, 35.58], [1.6, 2.11, 35.36], [2.53, 8.95, 35.09], [-3.87, 5.54, 34.92], [-0.61, 3.09, 34.89], [-0.76, 8.91, 34.92], [1.65, 5.68, 34.81], [-0.64, 0.7, 34.64], [-1.54, 5.61, 34.83], [-0.66, 6.42, 34.26], [4.13, 5.49, 34.22], [-0.83, 7.78, 34.03], [2.79, 5.5, 33.95], [0.53, 5.81, 33.83], [-0.57, 10.13, 34.02], [0.66, 2.36, 32.58], [-3.37, 4.54, 32.52], [-2.88, 6.84, 31.98], [-1.61, 2.86, 32.57], [1.97, 2.24, 32.08], [-2.94, 3.2, 32.41], [1.57, 8.1, 32.22], [2.65, 3.37, 31.82], [1.7, 5.79, 31.6], [-0.48, 9.25, 31.6], [-0.41, 2.87, 31.74], [-3.27, 5.58, 31.4], [-0.22, 6.22, 30.08], [4.06, 5.65, 31.5], [-0.34, 0.47, 31.02], [-0.87, 4.89, 30.15], [-0.53, 1.81, 30.62], [-2.39, 5.0, 30.37], [-4.63, 5.62, 30.82], [-0.15, 4.19, 31.24]], "relaxed_positions_A": [[0.11, 4.96, 7.41], [-2.61, 6.74, 7.41], [2.16, 4.76, 7.3], [-0.56, 6.93, 7.3], [2.73, 3.87, 8.92], [0.0, 1.98, 8.92], [-0.78, 9.6, 8.91], [1.95, 2.1, 8.91], [0.0, 4.83, 10.62], [-2.72, 6.86, 10.62], [2.18, 4.77, 10.62], [-0.55, 6.93, 10.62], [2.73, 3.86, 12.28], [0.01, 1.99, 12.28], [-0.77, 9.61, 12.28], [-3.5, 7.93, 12.28], [0.0, 4.84, 13.95], [-2.72, 6.86, 13.95], [2.17, 4.77, 13.95], [-0.55, 6.93, 13.95], [2.73, 3.86, 15.62], [0.01, 1.99, 15.62], [-0.77, 9.61, 15.62], [-3.5, 7.93, 15.62], [0.0, 4.84, 17.29], [-2.72, 6.86, 17.29], [2.17, 4.77, 17.29], [-0.55, 6.93, 17.29], [2.73, 3.86, 18.96], [0.01, 1.99, 18.96], [-0.77, 9.61, 18.96], [-3.5, 7.93, 18.96], [0.0, 4.84, 20.63], [-2.72, 6.86, 20.63], [2.17, 4.77, 20.63], [-0.55, 6.93, 20.63], [2.73, 3.86, 22.3], [0.01, 1.99, 22.3], [-0.77, 9.61, 22.3], [-3.5, 7.93, 22.3], [0.0, 4.84, 23.98], [-2.72, 6.86, 23.98], [2.17, 4.77, 23.98], [-0.55, 6.93, 23.98], [2.76, 3.85, 25.6], [0.02, 1.97, 25.64], [-0.75, 9.65, 25.69], [-3.49, 7.92, 25.66], [0.05, 4.9, 27.23], [-2.76, 6.8, 27.38], [2.23, 4.8, 27.29], [-0.59, 6.91, 27.18], [2.88, 3.59, 28.65], [0.08, 2.28, 28.82], [-0.76, 9.42, 29.11], [1.91, 2.1, 28.98], [0.11, 10.81, 7.41], [2.84, 6.74, 7.41], [-3.28, 4.76, 7.3], [-0.56, 1.09, 7.3], [-2.72, 3.87, 8.92], [0.0, 7.83, 8.92], [-0.78, 3.75, 8.91], [1.95, 7.94, 8.91], [0.0, 10.68, 10.62], [2.73, 6.86, 10.62], [-3.27, 4.77, 10.62], [-0.55, 1.08, 10.62], [-2.72, 3.86, 12.28], [0.01, 7.84, 12.28], [-0.77, 3.76, 12.28], [1.95, 7.93, 12.28], [0.0, 10.69, 13.95], [2.73, 6.86, 13.95], [-3.28, 4.77, 13.95], [-0.55, 1.08, 13.95], [-2.72, 3.86, 15.62], [0.01, 7.84, 15.62], [-0.77, 3.76, 15.62], [1.95, 7.93, 15.62], [0.0, 10.69, 17.29], [2.73, 6.86, 17.29], [-3.28, 4.77, 17.29], [-0.55, 1.08, 17.29], [-2.72, 3.86, 18.96], [0.01, 7.84, 18.96], [-0.77, 3.76, 18.96], [1.95, 7.93, 18.96], [0.0, 10.69, 20.63], [2.73, 6.86, 20.63], [-3.28, 4.77, 20.63], [-0.55, 1.08, 20.63], [-2.72, 3.86, 22.3], [0.01, 7.84, 22.3], [-0.77, 3.76, 22.3], [1.95, 7.93, 22.3], [0.0, 10.69, 23.98], [2.73, 6.86, 23.98], [-3.28, 4.77, 23.98], [-0.55, 1.08, 23.98], [-2.73, 3.85, 25.63], [0.01, 7.87, 25.61], [-0.78, 3.74, 25.64], [1.96, 7.91, 25.66], [-0.03, 10.68, 27.48], [2.75, 6.9, 27.41], [-3.35, 4.75, 27.28], [-0.55, 1.11, 27.37], [-2.75, 3.77, 28.84], [0.08, 7.67, 28.81], [-0.83, 3.99, 28.91], [1.95, 7.91, 29.11], [-0.36, 9.38, 48.45], [0.63, 4.79, 48.4], [0.76, 7.23, 48.4], [2.75, 3.69, 48.5], [0.78, 8.59, 48.32], [1.41, 3.61, 48.38], [0.7, 2.45, 48.24], [1.89, 9.36, 48.15], [-4.74, 5.87, 47.58], [-1.36, 3.58, 47.52], [-1.58, 9.32, 47.68], [0.79, 6.05, 47.61], [3.99, 6.95, 47.32], [-2.45, 6.04, 47.6], [-1.5, 6.79, 47.03], [3.28, 5.88, 46.93], [-1.58, 8.15, 46.76], [1.93, 5.88, 46.7], [-0.36, 6.07, 46.61], [3.99, 4.68, 46.71], [-0.22, 3.24, 45.31], [0.92, 10.63, 45.17], [1.15, 1.26, 45.22], [-2.44, 3.67, 45.23], [1.0, 2.62, 44.98], [1.66, 9.43, 45.03], [1.01, 8.3, 44.77], [1.92, 3.44, 44.51], [0.97, 5.89, 44.39], [-1.22, 9.31, 44.41], [-1.33, 3.4, 44.34], [-4.33, 5.99, 44.28], [-1.24, 6.92, 43.95], [3.31, 5.93, 44.18], [4.23, 6.73, 43.67], [-1.88, 5.81, 43.61], [-1.38, 2.25, 43.44], [-3.23, 5.72, 43.38], [0.01, 0.28, 43.32], [-1.12, 4.62, 43.47], [-0.06, 8.96, 42.13], [1.08, 4.62, 41.98], [1.34, 6.99, 42.01], [3.18, 3.52, 42.07], [1.17, 8.37, 41.82], [1.83, 3.42, 41.85], [1.22, 2.3, 41.5], [2.08, 9.22, 41.36], [-4.3, 5.75, 41.12], [-1.03, 3.32, 41.16], [-1.17, 9.09, 41.18], [1.28, 5.83, 41.1], [4.35, 6.78, 40.79], [-1.97, 5.71, 40.93], [-1.06, 6.55, 40.47], [3.73, 5.65, 40.44], [-1.22, 7.93, 40.28], [2.38, 5.55, 40.22], [0.17, 5.96, 40.15], [-0.97, 10.3, 40.3], [0.1, 2.94, 38.97], [1.24, 10.3, 38.82], [-3.95, 6.82, 38.84], [-2.11, 3.35, 38.9], [1.33, 2.35, 38.65], [1.99, 9.1, 38.68], [1.37, 7.97, 38.34], [2.24, 3.2, 38.19], [1.31, 5.58, 37.96], [-0.87, 9.0, 38.0], [-1.01, 3.07, 38.02], [-4.01, 5.66, 37.94], [-0.94, 6.61, 37.62], [3.64, 5.54, 37.77], [4.55, 6.38, 37.31], [-1.56, 5.48, 37.28], [-1.06, 1.91, 37.11], [-2.91, 5.38, 37.05], [-5.12, 5.79, 36.99], [-0.81, 4.28, 37.14], [0.33, 8.79, 35.79], [1.44, 4.42, 35.55], [1.64, 6.77, 35.7], [-1.89, 9.18, 35.71], [1.55, 8.15, 35.49], [2.21, 3.22, 35.51], [1.57, 2.08, 35.3], [2.51, 8.95, 35.03], [-3.87, 5.54, 34.82], [-0.62, 3.07, 34.81], [-0.77, 8.9, 34.83], [1.65, 5.67, 34.74], [-0.62, 0.7, 34.52], [-1.55, 5.57, 34.7], [-0.68, 6.41, 34.16], [4.14, 5.49, 34.14], [-0.85, 7.77, 33.92], [2.79, 5.49, 33.89], [0.55, 5.82, 33.75], [-0.57, 10.13, 33.95], [0.65, 2.43, 32.63], [-3.41, 4.53, 32.52], [-2.94, 6.84, 32.03], [-1.64, 2.87, 32.57], [1.95, 2.26, 32.1], [-2.98, 3.19, 32.4], [1.54, 8.1, 32.15], [2.65, 3.38, 31.8], [1.68, 5.78, 31.62], [-0.49, 9.3, 31.58], [-0.42, 2.9, 31.75], [-3.3, 5.58, 31.41], [-0.2, 6.23, 30.11], [4.0, 5.65, 31.41], [-0.38, 0.48, 31.0], [-0.86, 4.91, 30.17], [-0.5, 1.83, 30.64], [-2.4, 5.04, 30.38], [-4.67, 5.6, 30.83], [-0.16, 4.22, 31.26]], "largest_force_eV_per_A": 0.05}, "notes_on_the_results": {"warnings": ["The joined cell has rearranged, moving an atom of O in NdB₃O₆ by 1.3 Å, and another search could end elsewhere.", "In the joined cell, through much of the slab of NdB₃O₆, some distances between neighbours have changed by about 0.3 Å beyond any strain, so it may no longer have the structure that is named."]}, "run_times": ["structure search with the learned potential PET-MAD and D3 (232 atoms): 985 s on 16 vCPUs (AMD EPYC).", "r²SCAN+rVV10 potentials and edges of a bulk crystal in our DFT code, 2 runs (8 to 20 atoms): 4 to 10 s each on 16 vCPUs (AMD EPYC).", "HSE06 band edges of a bulk crystal in our DFT code (8 atoms): 22 s on 16 vCPUs (AMD EPYC).", "HSE06 band edges of a bulk crystal in our DFT code (20 atoms): 57 s on 16 vCPUs (AMD EPYC).", "r²SCAN+rVV10 relaxation of a slab in our DFT code, 5 runs (112 to 232 atoms): 78 to 549 s each on 16 vCPUs (Intel Xeon).", "r²SCAN+rVV10 single point of a slab in our DFT code, 2 runs (232 atoms): 215 to 237 s each on 60 vCPUs (Intel Xeon).", "r²SCAN+rVV10 single point of a slab in our DFT code, 3 runs (112 to 120 atoms): 104 to 179 s each on 16 vCPUs (AMD EPYC, Intel Xeon)."]}